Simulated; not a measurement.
{"formula": "Mg3Ni2Si3", "space_group": "Cmcm", "property": "plasma frequency and Fermi velocity", "method": {"name": "r²SCAN", "program": "The DFT code and BoltzTraP2 26.3.1", "known_error": "In our tests on 28 metals, its plasma frequencies missed the measured ones by 13% in the median and were mostly too high, most of all in the magnets Fe and FeSn, at 1.7 and 2.6 times the measured."}, "notes": ["BoltzTraP2 interpolated the bands from 428 irreducible k-points. The sums over the Fermi surface are at 300 K, without spin–orbit coupling. The plasma frequency is Drude's, unscreened. All electrons are taken to have one mean free path λ, which isn't calculated. Correlations that make electrons heavier are left out."], "structure": {"cell": {"a": 3.969, "b": 9.447, "c": 12.873}, "sites": [["Mg", "4c", 0, 0.1312, 0.25], ["Mg", "8f", 0, 0.4208, 0.1158], ["Ni", "8f", 0, 0.2893, 0.5953], ["Si", "4c", 0, 0.835, 0.25], ["Si", "8f", 0, 0.1205, 0.0362]], "relaxed_in": "r²SCAN", "starting_structure": "a guess, made by putting other elements into a known structure and scaling its cell"}, "values": {"plasma_frequency_eV": 4.75, "rms_fermi_velocity_1e5_m_per_s": 6.2, "resistivity_times_mean_free_path_1e-16_ohm_m2": 14.2, "lowest_plasma_frequency_eV": 4.03, "highest_plasma_frequency_eV": 5.56, "resistivity_times_mean_free_path_along_best_axis_1e-16_ohm_m2": 11.2, "resistivity_times_mean_free_path_along_worst_axis_1e-16_ohm_m2": 18.1}, "ground_state": {"method": "r²SCAN", "program": "dft", "energy_above_hull_meV_per_atom": 18, "magnetic_order": "none"}, "notes_on_the_results": {"notes": ["The plasma frequency is 5.56 eV along a, 4.54 along c and 4.03 along b, with a root mean square of 4.75. On their own k-mesh, these sums have 0.34 states per eV and atom at the Fermi level.", "The resistivity times λ is 11.2 × 10⁻¹⁶ Ω m² along a, 15.1 along c and 18.1 along b, with a harmonic mean of 14.2."]}, "run_times": {"this_property": ["r²SCAN single point with band energies, 5 runs (16 atoms, 240 k-points): from 11 s (bands at 68 k-points) to 29 s (bands at 320 k-points) on 16 vCPUs (AMD EPYC), summing to 1.8 min.", "BoltzTraP2, band interpolation and Boltzmann transport, 3 runs (16 atoms): from 7 s (9 bands, 68 irreducible k-points) to 8 s (8 bands, 428 irreducible k-points) on 4 vCPUs (AMD EPYC), summing to 23 s.", "Together these used 31 vCPU-minutes."]}}